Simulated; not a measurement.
{"film": "amorphous InGaZnO₄ of low density (5.24 g/cm³)", "defect": "one added F", "series": "Added F atoms in amorphous InGaZnO₄ of low density (5.24 g/cm³), from site to site", "method": "Plane-wave PAW DFT in our DFT code, at the one k-point (¼, ¼, ¼) and at the film's own fixed lattice. r²SCAN found the structures, with the middle of a smooth cutoff at 330 eV in the searches and then at 540 eV. HSE06, DD-PBE0 and HISS are single points at those structures, at 510 eV. DD-PBE0 has 1/ε∞ = 0.307 of exact exchange, by the film's calculated ε∞, and HISS is a double range-separated hybrid. An even number of electrons was relaxed without spin, and then tested for a lower magnetic state in r²SCAN, but not in the hybrids. \"HSE06, relaxed\" is no single point, but has each structure converged again in HSE06. At each charge DFT relaxed starting structures about the site. Where a first round of those gave a form of the wanted sort, with an even number of electrons, a learned potential proposed more. The lowest form of that sort was taken, which needn't be the lowest in the cell. Where hops were searched, it then settled, step by step, into any lower minimum that it reaches with its charge kept, either over less than 0.2 eV or, if that minimum is no hop away, by a way no higher than its lowest hop. The film wasn't annealed about it. Only the ion F⁻ was searched, between the film's atoms or in the place of an O that it pushes out. The first starts lay within about 3.5 Å of the chosen O, and were followed wherever they relaxed to. A hop moves the defect by over 1.5 Å, or changes which anions are bonded to each other. It keeps its charge all the way, and in r²SCAN has a barrier back of at least 0.15 eV. Ways on which the charge leaves for a band weren't aimed at, and don't count. A move of under 2.5 Å counts only if the ion both loses a metal and gains one. Changing places with an O was hardly searched. A hop may only cross the void that it's in, and leaving that can take several times as much, so the lowest doesn't show how mobile it is. A hop's barrier is r²SCAN's highest saddle over the start, with no zero-point energy or correction for images. Where it has several, those within 0.1 eV of that one were tested too, and some lower ones, as where its prefactor is large. Its rate adds the waiting time over any of them that lengthens the wait by a quarter or more in some method. An untested one may still be the slowest. A rate is along that one way, and counts no time in any minimum but the start. A hop's end may fall further. A single hop may be undone, so these aren't the activation energies of diffusion. Climbing-image nudged elastic bands (NEBs) ran towards the likeliest neighbouring minima. A saddle was sought at each hump, and any that converged was relaxed down both sides, until saddles, or NEBs with no hump, joined the two ends, or a few rounds had run. The lowest hops found are given, with each sort of end in turn. Rates are from harmonic transition-state theory with quantum modes and no thermal expansion, times Skodje and Truhlar's tunnelling factor for a parabolic barrier. A prefactor is one saddle's rate divided by exp(−barrier/kT), so it includes the zero-point energy, which the barrier leaves out. Every method's rate has r²SCAN's prefactor, in which any other mode within 15 cm⁻¹ of zero counts as 15. The modes are the whole cell's, at the lower cutoff. Structures and charges are r²SCAN's. A way that was still unjoined after a few rounds of NEBs was dropped, unless those put it under every joined hop, in which case more were run. In, Ga and Zn count as bonded to O, F or N within 2.65, 2.35 and 2.5 Å, and to Cl within 0.35 more. Two anions are bonded within 2.1 Å, or 2.3 with Cl. A metal's count of O leaves out an added O₂. Its bond to O is broken or made if it passes that length by 0.15 Å on both sides.", "film's_making": "The film is modelled by 8 cubic, periodic and stoichiometric cells of 168 atoms, with no surface and no hydrogen of their own. A learned potential cooled each from a melt, at 10 K/ps from 1,900 to 700 K, in a swollen box that it then released, which left it less dense, with wider voids. r²SCAN relaxed the cells to zero pressure, though a cube keeps a shear stress of about 1 GPa, and aged them: it put a vacancy (neutral, and +2) or a proton at each O, or a hydride beside each metal atom, relaxed, undid that and relaxed again, and kept any form that was over 0.04 eV lower with no O–O or metal–metal bond. A wider search can still find lower ones. A sputtered or ALD film isn't made so, and its structure may differ.", "known_errors": "At 14 sites of seven such defects in two compositions, r²SCAN's search was repeated with about twice the starts and paths. Two, of F and Cl in an O's place, found lower starts and hadn't ended. Of the others' 14 lowest barriers, eight stayed within 0.05 eV, and six fell, by 3 to 23%, so a lower hop is often missed. Converged again in cells four times as large, in r²SCAN at the lower cutoff, 13 barriers moved by 0.06 eV (root mean square; 4% of their mean), and one of them by about 20%. Another, which moves 26 atoms, didn't converge there. At the same structures, 94 r²SCAN barriers, none of them O₂'s, differed in VASP by 0.05 eV (root mean square; 4% of their mean), and the oxide ion's by 9%. Against the RPA at the same structures, 131 barriers of F, Cl, N₂ and the oxide ion differed by 8% in r²SCAN, 4% in HSE06, 5% in DD-PBE0 and 14% in HISS (root mean squares, over their mean of 1.3 eV). These defects' prefactors weren't tested, and nor was the harmonic approximation.", "lab_check": "We know of no measured barrier or rate that is surely this defect's, so these values are unchecked.", "cell": {"atoms": "In24 Ga24 Zn24 O96", "side_Å": 13.47, "film's_density_g/cm³": 5.24}, "site": "cell 3, site 140, an O that was chosen at random, apart from its cell's others", "charges": [{"charge": "−1", "start": {"it_is": "a fluoride ion", "its_anions": [{"atom": "F", "its_metals_(and_how_many_O_each_has)": "In at 2.16 Å (5 O), In at 2.18 Å (5 O)", "Bader_charge_e": -0.8}]}, "search": "42 relaxations at neighbouring places, 26 NEBs and 36 saddles, some of which may be the same", "hops": [{"hop": "F moves to another place", "its_move_Å": 2.73, "its_metals": {"kept": "none", "lost": "In2", "gained": "Zn2"}, "saddles_on_the_way": 2, "film's_change": {"furthest_move": "F by 2.73 Å", "move_over_0.5_Å": "1 F, 2 O and 2 Zn", "bonds_broken": "1 Ga–O and 1 Zn–O", "bonds_made": "1 Ga–O and 1 Zn–O"}, "saddle": {"its_unstable_mode_moves_most": "F", "its_anions": [{"atom": "F", "its_metals_(and_how_many_O_each_has)": "Zn at 1.97 Å (3 O), Zn at 2.05 Å (3 O)", "Bader_charge_e": -0.8}], "atoms_within_3.5_Å_of_the_moving_F_xyz": "F 0.00 0.00 0.00; Zn -1.13 0.22 -1.60; Zn 1.17 -0.47 1.62; O 2.43 -1.37 0.41; O -0.75 2.07 -1.90; O 1.80 0.65 -2.40; O 0.15 -1.85 2.59; In 3.12 0.09 -0.82; O 1.77 1.02 2.60; In 1.23 2.65 -1.58; O -2.98 -0.26 -1.46; Zn 1.61 -2.99 0.04; O -0.68 -0.65 -3.31", "imaginary_wavenumber_cm⁻¹": 61}, "end": {"it_is": "a fluoride ion", "its_anions": [{"atom": "F", "its_metals_(and_how_many_O_each_has)": "Zn at 1.96 Å (3 O), Zn at 1.99 Å (3 O)", "Bader_charge_e": -0.79}]}, "end_over_the_start_eV": {"r²SCAN": 0.23, "HSE06": 0.1, "DD-PBE0": 0.13, "HISS": 0.21, "HSE06, relaxed": 0.08}, "barrier_eV": {"r²SCAN": 0.51, "HSE06": 0.36, "DD-PBE0": 0.38, "HISS": 0.4}, "barrier's_range_across_methods": {"eV": 0.15, "percent_of_their_mean": 37}, "zero-point_change_eV": -0.02, "other_saddles_that_slow_it": [{"over_r²SCAN's_highest_eV": {"r²SCAN": -0.02, "HSE06": -0.02, "DD-PBE0": 0.0, "HISS": 0.04}, "imaginary_wavenumber_cm⁻¹": 63, "zero-point_change_eV": -0.03, "prefactor_THz": {"100 °C": 4.3, "250 °C": 3.9, "400 °C": 3.7}}], "rates": {"100 °C": {"prefactor_THz": 6.2, "log10_of_the_rate_per_second": {"r²SCAN": 5.6, "HSE06": 7.7, "DD-PBE0": 7.3, "HISS": 6.6}, "range_in_decades": 2.1}, "250 °C": {"prefactor_THz": 6.0, "log10_of_the_rate_per_second": {"r²SCAN": 7.5, "HSE06": 9.0, "DD-PBE0": 8.8, "HISS": 8.3}, "range_in_decades": 1.5}, "400 °C": {"prefactor_THz": 6.0, "log10_of_the_rate_per_second": {"r²SCAN": 8.6, "HSE06": 9.8, "DD-PBE0": 9.5, "HISS": 9.2}, "range_in_decades": 1.2}}, "notes": ["At the saddle, a run in relaxed HSE06 failed.", "Its rates count the other saddle given too, while the barrier and the prefactor beside them are those of r²SCAN's highest alone. A height over it is from single points at both saddles, as the search left them, with spin tested only at a narrow gap."]}, {"hop": "F moves to another place", "its_move_Å": 1.8, "its_metals": {"kept": "In", "lost": "In", "gained": "Zn2"}, "saddles_on_the_way": 2, "film's_change": {"furthest_move": "F by 1.80 Å", "move_over_0.5_Å": "1 F and 5 O", "bonds_broken": "1 In–O, 1 Ga–O and 2 Zn–O", "bonds_made": "1 In–O and 1 Ga–O"}, "saddle": {"its_unstable_mode_moves_most": "O", "its_anions": [{"atom": "F", "its_metals_(and_how_many_O_each_has)": "Zn at 2.07 Å (4 O), In at 2.21 Å (5 O)", "Bader_charge_e": -0.8}], "moving_O's_metals": "Zn at 1.88 Å (4 O), In at 2.08 Å (5 O), Zn at 2.47 Å (4 O), In at 2.47 Å (5 O)", "atoms_within_3.5_Å_of_the_moving_O_xyz": "O 0.00 0.00 0.00; Zn -1.34 -1.32 -0.09; In 0.03 1.86 -0.93; Zn -1.08 1.05 1.96; In 1.54 -1.14 -1.56; O 1.91 0.98 -1.77; F -1.68 2.28 0.40; O 0.46 -2.75 -0.94; O -1.21 -2.44 1.48; O 0.98 3.00 0.60; Zn 0.57 -3.06 1.02", "imaginary_wavenumber_cm⁻¹": 132}, "end": {"it_is": "a fluoride ion", "its_anions": [{"atom": "F", "its_metals_(and_how_many_O_each_has)": "Zn at 1.99 Å (3 O), Zn at 2.13 Å (3 O), In at 2.31 Å (5 O)", "Bader_charge_e": -0.79}]}, "end_over_the_start_eV": {"r²SCAN": 0.28, "HSE06": 0.22, "DD-PBE0": 0.23, "HISS": 0.25, "HSE06, relaxed": 0.22}, "barrier_eV": {"r²SCAN": 0.55, "HSE06": 0.61, "DD-PBE0": 0.65, "HISS": 0.75, "HSE06, relaxed": 0.63}, "barrier's_range_across_methods": {"eV": 0.2, "percent_of_their_mean": 31}, "zero-point_change_eV": -0.04, "rates": {"100 °C": {"prefactor_THz": 5.6, "log10_of_the_rate_per_second": {"r²SCAN": 5.3, "HSE06": 4.5, "DD-PBE0": 4.0, "HISS": 2.6, "HSE06, relaxed": 4.3}, "range_in_decades": 2.7}, "250 °C": {"prefactor_THz": 4.6, "log10_of_the_rate_per_second": {"r²SCAN": 7.3, "HSE06": 6.8, "DD-PBE0": 6.4, "HISS": 5.4, "HSE06, relaxed": 6.6}, "range_in_decades": 1.9}, "400 °C": {"prefactor_THz": 4.3, "log10_of_the_rate_per_second": {"r²SCAN": 8.5, "HSE06": 8.1, "DD-PBE0": 7.8, "HISS": 7.0, "HSE06, relaxed": 7.9}, "range_in_decades": 1.5}}}], "barriers_of_the_other_hops_that_were_found,_in_r²SCAN_at_the_lower_cutoff_eV": [0.92, 0.92, 1.11, 1.86, 1.9], "notes": ["While its hops were searched, it settled 0.11 eV under the first search's lowest form, in r²SCAN, and they start from there."]}], "note_on_the_runs": "A run of rough relaxations has up to four, with the time of all and the steps of the longest.", "run_times": ["rough r²SCAN relaxations of a search, in our DFT code, 12 runs (169 atoms): 347 to 2,713 s each on 4 vCPUs (AMD EPYC, Intel Xeon).", "rough r²SCAN bands, with their saddles and descents, in our DFT code, 26 runs (169 atoms): 486 to 6,189 s each on 4 vCPUs (AMD EPYC, Intel Xeon).", "r²SCAN saddle search and single point, in our DFT code, 2 runs (169 atoms): 637 to 789 s each on 8 vCPUs (Intel Xeon).", "single points in HSE06, DD-PBE0, HISS, with the search for lower states, in our DFT code, 4 runs (169 atoms): 44 to 51 s each on one H100.", "r²SCAN relaxation and single point, in our DFT code, 2 runs (169 atoms): 394 to 751 s each on 8 vCPUs (Intel Xeon).", "HSE06 relaxation and single point, in our DFT code, 2 runs (169 atoms): 25 to 26 s each on one H100.", "the whole cell's rough r²SCAN force constants, by finite differences, in our DFT code, 4 runs (169 atoms): 225 to 308 s each on one H100.", "HSE06 saddle search and single point, in our DFT code (169 atoms): 38 s on one H100.", "single points in r²SCAN, HSE06, DD-PBE0, HISS, with the search for lower states, in our DFT code, 2 runs (169 atoms): 42 to 47 s each on one H100."]}